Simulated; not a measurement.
{"what": "One Ar atom of 50 eV hits Si₀.₅Ge₀.₅(100)-(2×1), with one Cl on each dimer atom, along the normal, as an ion from a plasma would", "aimed_at": "point 2 of an evenly scattered sequence", "series": "Other records change one of the energy, the projectile, the angle, the aim and the surface.", "method": "Born–Oppenheimer dynamics on r²SCAN forces from plane-wave PAW DFT in VASP, at a cutoff of 400 eV, with the PAW files Si_GW, Ge_d, H_GW, Cl_h and Ar_GW, the Γ point, Gaussian smearing of 0.08 eV and no dipole correction. Our script moved the atoms by velocity Verlet, with a varying time step. The slab was relaxed in r²SCAN, to forces of 0.04 eV/Å, and starts at rest, with no thermal or zero-point motion. The Ar arrives as a neutral atom with 50 eV far from the surface, and stands for an ion that has been neutralised on its way in. The atoms at the slab's back are on weak springs, with friction and a mass of at least 16 daltons, so that they take up the shock as a deep solid would. Atoms over 6.3 Å to the side of the first contact have a weaker friction, which takes up what would have spread sideways, unless the projectile has touched them or they're off their sites. Spin-polarised states are tried as atoms come loose. They're also tried every 70 steps while a bond is broken. If a trial's state is lower, and the atom or group that gains the moment is loose, that gets the difference back as motion, having been pulled back by too high a state. Otherwise the difference is lost. Whatever comes clear of the slab is taken out of the cell, and its energy is corrected for the rest of its way by calculating it and the slab apart. The run ends 60 fs after the last atom had 1 eV or was on its way out, or at a limit of time or steps. It goes on for up to 510 fs after the hardest collision while a halogen, or a projectile heavier than He, is driven in and most of the energy is potential, since it may then rebound. If a bond has changed, an atom other than H is over 2 Å from its place, or the slab has gained or lost an atom, it's then relaxed with its back held, which is a sudden quench.", "surface": "The slab was cut from the bulk crystal, with 7 atomic layers and an H-capped back. The lowest 2 layers and their H are held. The alloy is one random arrangement, with each layer half Ge and every dimer Si–Ge, whereas Ge gathers at a real face. For this impact it was repeated sideways, to 2 times the area. The cell is Ge₅₆Si₅₆Cl₁₆H₃₂, over 245 Å², and 11.2 Å thick. Here only 64 atoms count as its back, and the rest are free.", "known_errors": "This is one trajectory, and no yield or mean. The first collision changes smoothly with the aim and the energy, but what leaves and what damage stays can change wholly with a shift of a few tenths of an Å, as a real surface's vibrations would bring. The surface is undamaged, where one under a plasma is soon disordered. The electrons stay in their ground state, so an ion's neutralisation energy and any heating of the electrons are left out. Along the part of its path that lies no more than 1 Å outside the slab, Lindhard and Scharff's formula puts the projectile's loss to them at 4.7 eV (9% of its energy), which is only a rough guide for so slow an atom. The usual cells' sizes and frictions were tested with the learned potential NEP89 and a ZBL repulsion, on 780 impacts of Ar at 25 to 75 eV on 13 surfaces, against cells of about 800 to 1,500 atoms, which for the amorphous ones were wider but no deeper. The projectile's fate was the same in 97%, and the energy that it kept differed by a mean 0.4% of the impact's. Where either cell lost an atom off its top, both lost as many in about 70%. The counts of broken bonds differed by 28% of their mean. This sort of impact hasn't been checked against measurements.", "depths": "Depths count down from the host's top, which is the highest atom of its own elements in the slab at rest, outside any loose molecule, and are negative above that. Bonds are judged by distance.", "first_atoms_near_the_line_of_flight_in_r²SCAN": [{"atom": "Cl", "depth_Å": -1.9, "off_the_line_by_Å": 1.58, "bonded_to": "1 Si", "its_shortest_bond_Å": 2.05, "Bader_charge_e": -0.73}, {"atom": "Si", "depth_Å": 2.51, "off_the_line_by_Å": 1.82, "bonded_to": "2 Ge and 2 Si", "its_shortest_bond_Å": 2.38, "Bader_charge_e": 0.21}, {"atom": "Ge", "depth_Å": 3.99, "off_the_line_by_Å": 0.39, "bonded_to": "1 Ge and 3 Si", "its_shortest_bond_Å": 2.42, "Bader_charge_e": -0.27}, {"atom": "Si", "depth_Å": 5.43, "off_the_line_by_Å": 1.59, "bonded_to": "4 Ge", "its_shortest_bond_Å": 2.37, "Bader_charge_e": 0.43}], "outcome_in_r²SCAN": "The Ar hasn't left by the end, when it's 4.7 Å beneath the host's top, with 0.1 eV of kinetic energy. Nothing leaves within 574 fs. The impact reaches the slab's back, so the slab wasn't relaxed.", "the_trajectory_in_r²SCAN": {"fs": 574, "steps": 244, "the_projectile's_greatest_depth_Å": 5.55, "its_closest_approaches_Å": {"Cl": 1.82, "Ge": 1.49, "Si": 1.89}, "falls_to_a_lower_electronic_state": ["0.11 eV at 214 fs"], "greatest_kinetic_energy_of_one_of_the_slab's_atoms_eV": {"Si": {"in_the_trajectory": 5.37, "from_a_head-on_collision_of_two_free_atoms": 48.48}, "Ge": {"in_the_trajectory": 15.08, "from_a_head-on_collision_of_two_free_atoms": 45.79}, "Cl": {"in_the_trajectory": 4.95, "from_a_head-on_collision_of_two_free_atoms": 49.82}}, "where_the_energy_is_at_the_end_eV": {"the_motion_of_all_that_left": 0.0, "the_motion_of_all_that_stayed": 7.94, "potential_energy": 22.68, "taken_up_by_friction": 19.52, "lost_in_changes_of_electronic_state": 0.14, "lost_by_the_total's_error": -0.28}, "some_steps": {"columns": ["fs", "the projectile's depth, Å", "its kinetic energy, eV", "its nearest atom, Å", "the slab's kinetic energy, eV", "the potential energy, eV"], "rows": [[0.8, -5.21, 50.02, "Cl 3.66", 0.0, -0.02], [5.0, -4.56, 49.97, "Cl 3.09", 0.0, 0.04], [9.2, -3.91, 49.36, "Cl 2.56", 0.0, 0.65], [13.5, -3.26, 46.62, "Cl 2.10", 0.08, 3.31], [17.9, -2.61, 40.99, "Cl 1.84", 0.87, 8.18], [22.6, -1.97, 37.76, "Cl 1.90", 3.33, 8.95], [27.4, -1.34, 38.67, "Cl 2.21", 5.86, 5.51], [32.1, -0.7, 40.03, "Cl 2.45", 7.11, 2.9], [61.1, 2.83, 11.41, "Ge 1.49", 10.78, 28.06], [168.6, 2.62, 2.11, "Si 2.68", 10.33, 33.26], [336.6, 5.53, 0.76, "Ge 2.56", 9.5, 27.18], [543.6, 4.52, 0.19, "Si 3.23", 7.85, 23.24]]}}, "the_hardest_collision": {"about": "The step with the greatest force on the projectile, before anything had left. Its potential energy counts from the slab at rest and the projectile far away, and is a single point in each method on r²SCAN's structures. ", "fs": 61.1, "depth_Å": 2.83, "nearest_atom": "Ge", "distance_Å": 1.49, "r²SCAN_force_eV_per_Å": 56.4, "the_projectile's_kinetic_energy_eV": 11.41, "potential_energy_eV": {"r²SCAN": 28.07, "r²SCAN+rVV10": 27.78, "PBEsol": 26.11, "RPBE": 28.53}, "the_methods'_spread": "2.42 eV, which is 5% of the impact's energy"}, "starting_structure": {"about": "36 atoms at and beneath the first contact, relaxed in r²SCAN. All places are in Cartesian Å, with x and y from the aim, and z from the host's top. The line of flight crosses x = y = 0 at z = 4.03.", "cell": [[11.067, 11.067, 0.0], [-11.067, 11.067, 0.0], [0.0, 0.0, 25.2]], "r²SCAN_gap_on_these_k-points_eV": 1.31, "atoms": ["Cl 1.72 4.09 2.04", "Cl -3.80 -1.42 2.00", "Cl -3.83 3.93 2.00", "Cl 1.71 -1.51 1.97", "Cl -1.05 1.18 1.90", "Cl -0.99 -4.20 1.90", "Cl 4.50 1.31 1.85", "Si 4.00 -3.79 0.00", "Ge 1.21 4.57 -0.01", "Si -1.53 1.69 -0.02", "Si -0.51 -4.72 -0.02", "Ge -3.28 3.43 -0.04", "Ge -4.30 -0.94 -0.06", "Ge 2.27 -2.04 -0.06", "Si 5.00 0.79 -0.07", "Si -6.07 0.79 -0.07", "Ge 0.28 2.66 -1.21", "Ge -2.33 5.34 -1.21", "Ge -5.25 -2.86 -1.22", "Si 3.22 -0.19 -1.25", "Si -2.45 -0.05 -1.30", "Si 0.42 -2.97 -1.30", "Si -5.11 2.54 -1.32", "Si -1.01 -1.51 -2.51", "Ge 1.79 1.24 -2.53", "Si -3.78 1.24 -2.77", "Si 1.73 -4.28 -2.77", "Ge -1.01 4.02 -2.78", "Ge 4.51 -1.50 -2.78", "Si 3.17 2.65 -3.93", "Ge -2.39 -2.90 -3.93", "Ge 0.36 -0.15 -3.99", "Ge 3.11 -2.92 -4.16", "Ge -2.43 2.63 -4.16", "Si -1.00 1.23 -5.43", "Si 1.71 -1.52 -5.46"]}, "run_times": ["r²SCAN relaxation in VASP (160 atoms): 1,441 s on 32 vCPUs (AMD EPYC).", "single points of a free atom or molecule in VASP, in several spin states (r²SCAN) (1 atoms): 32 s on 16 vCPUs (AMD EPYC).", "a leg of a r²SCAN trajectory in VASP, 8 runs (161 atoms): 4,751 to 10,052 s each on 32 vCPUs (AMD EPYC, Intel Xeon).", "single points in VASP (r²SCAN, r²SCAN+rVV10, PBEsol, RPBE), 2 runs (160 to 161 atoms): 435 to 844 s each on 32 vCPUs (AMD EPYC).", "single points of a free atom or molecule in VASP, in several spin states (r²SCAN, r²SCAN+rVV10, PBEsol, RPBE) (1 atoms): 54 s on 16 vCPUs (AMD EPYC).", "r²SCAN single point in VASP, with Bader's charges by critic2 (160 atoms): 455 s on 32 vCPUs (AMD EPYC)."]}